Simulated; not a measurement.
{"formula": "Ba5Pd2Ga", "space_group": "I4/mcm", "property": "magnetic ground state among collinear orders", "method": {"name": "r²SCAN", "program": "dft", "known_error": "On metals with no moment on V to Ni or in an f shell in our tests, it told rightly whether a magnet has a net moment or is an antiferromagnet in 4 of 7, gave moments to 7 of 18 that have no magnetic order, and made weak magnets' moments several times too large. Its competing phases and elements may have used any of our builds. Put on one zero, their energies agreed within 0.13 meV per atom in nine of ten, but about one magnetic run in fifty ended in another state."}, "notes": ["The moments are spins alone, and a site's is that within a sphere whose radius is about 0.4 of its atom's shortest bond.", "The polarisation is averaged over about 0.1 eV."], "caution": "Some of these results are doubtful; see the notes after them.", "values": {"magnetic_order": "ferromagnetic", "kind_of_order_is_decided_in_this_method": false, "net_moment_μB_per_formula_unit": 0.49, "magnetisation_T": 0.019, "site_moments_μB": {"Ga": -0.03}, "spin_polarisation_at_fermi_level_percent": 5, "list_of_orders": [{"order": "parallel spins", "energy_meV_per_magnetic_atom": 0}, {"order": "no moments", "energy_meV_per_magnetic_atom": 5.1}]}, "structure": {"cell": {"a": 8.598, "c": 15.98}, "sites": [["Ba", "4c", 0, 0, 0], ["Ba", "16l", 0.174, 0.674, 0.1385], ["Pd", "8h", 0.384, 0.884, 0], ["Ga", "4a", 0, 0, 0.25]], "relaxed_in": "r²SCAN", "starting_structure": "a guess, made by putting other elements into another crystal's structure, and relaxing or resizing it with learned potentials"}, "ground_state": {"method": "r²SCAN", "program": "dft", "energy_above_hull_meV_per_atom": 21}, "notes_on_the_results": {"notes": ["By their coarse meshes of k-points, the list's energies can be several meV off.", "The magnetic order is undecided, since a rougher run with opposed spins, which are slight within the atomic spheres, ended near or below parallel spins and wasn't followed up. The values are for the lowest of the other states. DFT often gives a metal weak moments that the real one lacks, so this one's may not be real.", "No state is clearly lower than this one, of those found from seven collinear starts. The list's distances and energies, per magnetic atom, are from rougher runs with fewer k-points, on the structure relaxed from parallel spins. With the two compared states relaxed and with the full k-points, the best other state lies 4.6 meV per magnetic atom higher. Most of the moment lies outside the spheres of the atoms that count as magnetic, so these energies aren't couplings between those atoms' spins. One rougher run, whose opposed spins are slight within the atomic spheres, ended 0.6 meV per magnetic atom above parallel spins, and isn't counted among the other states. So parallel spins may lead by less or not at all. The atoms that count as magnetic here are 4/5 of the Ba and all of the Ga."]}}